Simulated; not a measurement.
{"formula": "Mg3Au2In3", "space_group": "P-62m", "property": "plasma frequency and Fermi velocity", "method": {"name": "r²SCAN", "program": "The DFT code and BoltzTraP2 26.3.1", "known_error": "In our tests on 28 metals, its plasma frequencies missed the measured ones by 13% in the median and were mostly too high, most of all in the magnets Fe and FeSn, at 1.7 and 2.6 times the measured."}, "notes": ["BoltzTraP2 interpolated the bands from 1708 irreducible k-points. The sums over the Fermi surface are at 300 K, without spin–orbit coupling. The plasma frequency is Drude's, unscreened. All electrons are taken to have one mean free path λ, which isn't calculated. Correlations that make electrons heavier are left out."], "structure": {"cell": {"a": 7.611, "c": 3.289}, "sites": [["Mg", "3f", 0.4085, 0, 0], ["Au", "2d", "1/3", "2/3", 0.5], ["In", "3g", 0.7604, 0, 0.5]], "relaxed_in": "r²SCAN", "starting_structure": "a guess, made by putting other elements into another crystal's structure, and relaxing or resizing it with learned potentials"}, "values": {"plasma_frequency_eV": 6.95, "rms_fermi_velocity_1e5_m_per_s": 10.9, "resistivity_times_mean_free_path_1e-16_ohm_m2": 11.6, "lowest_plasma_frequency_eV": 6.73, "highest_plasma_frequency_eV": 7.37, "resistivity_times_mean_free_path_along_best_axis_1e-16_ohm_m2": 10.4, "resistivity_times_mean_free_path_along_worst_axis_1e-16_ohm_m2": 12.3}, "ground_state": {"method": "r²SCAN", "program": "dft", "energy_above_hull_meV_per_atom": 22, "magnetic_order": "none"}, "notes_on_the_results": {"notes": ["The plasma frequency is 6.73 eV in the ab plane and 7.37 along c, with a root mean square of 6.95. On their own k-mesh, these sums have 0.32 states per eV and atom at the Fermi level.", "The resistivity times λ is 12.3 × 10⁻¹⁶ Ω m² in the ab plane and 10.4 along c, with a harmonic mean of 11.6."]}, "run_times": {"this_property": ["r²SCAN single point with band energies, 2 runs (8 atoms, 300 k-points): 27 s (bands at 132 k-points) and 28 s (bands at 56 k-points) on 4 vCPUs (AMD EPYC).", "r²SCAN single point with band energies, 7 runs (8 atoms, 300 k-points): from 13 s (bands at 285 k-points) to 49 s (bands at 1,708 k-points) on 16 vCPUs (AMD EPYC), summing to 2.5 min.", "BoltzTraP2, band interpolation and Boltzmann transport, 5 runs (8 atoms, 6 bands): from 13 s (285 irreducible k-points) to 50 s (1,708 irreducible k-points) on 4 vCPUs (AMD EPYC), summing to 2.0 min.", "Together these used 52 vCPU-minutes."]}}